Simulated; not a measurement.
{"formula": "Ra3HgTa2O9", "space_group": "P-3m1", "property": "effective masses", "method": {"name": "r²SCAN without spin–orbit coupling or phonons, as the bare bands' conductivity masses, averaged over each edge's carriers at 300 K", "program": "The DFT code and BoltzTraP2 26.3.1", "known_error": "In our tests against HSE06 with spin–orbit coupling, r²SCAN's mean masses were 8% off for the electrons of 12 semiconductors and 13% off for the holes of nine, which were mostly too light."}, "notes": ["A carrier's mass is the harmonic mean over directions.", "The distance to the next band is the least at one k-point, among the states within 0.1 eV of the edge.", "Spin–orbit coupling on its heavy atoms can change the masses markedly.", "Coordinates of k are in the reciprocal axes of the conventional cell.", "The remaining notes are on the crystal's structure and ground state.", "Nearly all the compounds of Ra from which the hull is built are copies of like elements' compounds, so a missing competing phase is likelier than usual.", "In a wide-gap oxide of Ti, V, Nb, Ta, Mo or W, the gap in r²SCAN is typically 0 to 15% below the measured edge of absorption, by our tests."], "structure": {"cell": {"a": 5.981, "c": 7.423}, "sites": [["Ra", "1a", 0, 0, 0], ["Ra", "2d", "1/3", "2/3", 0.3379], ["Hg", "1b", 0, 0, 0.5], ["Ta", "2d", "1/3", "2/3", 0.8361], ["O", "3e", 0.5, 0, 0], ["O", "6i", 0.1795, 0.8205, 0.6923]], "relaxed_in": "r²SCAN", "starting_structure": "a guess, made by putting other elements into a known structure and scaling its cell"}, "values": {"electron_mass_mₑ": 0.74, "electron_masses_by_direction_mₑ": {"in the ab plane": 0.71, "along c": 0.82}, "electron_density_of_states_mass_mₑ": 1.1, "effective_density_of_conduction_states_at_300_K_per_cm3": 2.9e+19, "conduction_bottom_at": "K", "distance_to_the_next_conduction_band_eV": 0.89, "hole_mass_mₑ": 0.86, "hole_masses_by_direction_mₑ": {"in the ab plane": 0.85, "along c": 0.88}, "hole_density_of_states_mass_mₑ": 5.3, "effective_density_of_valence_states_at_300_K_per_cm3": 3e+20, "valence_top_at": "near k = (0.33, 0, 0.17)", "distance_to_the_next_valence_band_eV": 0.0}, "ground_state": {"method": "r²SCAN", "program": "dft", "energy_above_hull_meV_per_atom": 0, "magnetic_order": "none"}, "run_times": {"this_property": ["r²SCAN single point with band energies, 2 runs (15 atoms, 36 k-points): 10 s (bands at 1 k-point) and 21 s (bands at 38 k-points) on 4 vCPUs (Intel Xeon).", "r²SCAN single point with band energies, 5 runs (15 atoms, 36 k-points): from 17 s to 44 s (both of those: bands at 320 k-points) on 16 vCPUs, summing to 2.5 min.", "BoltzTraP2, band interpolation and Boltzmann transport (15 atoms, 6 bands, 761 irreducible k-points): 30 s on 4 vCPUs (AMD EPYC).", "Together these used 44 vCPU-minutes."]}}